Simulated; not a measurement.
{"series": "Reactions of MoHCp(CO)3 in the gas: exchange at Mo–Cp", "what_changes": "the other molecule", "about": "These values are gathered from the members' own records, and the series may have further members that aren't given here. A pair of members is compared in the methods that have both. The methods disagree on it if two put it in opposite orders, each by more than any stated margin, and it's otherwise too close to tell if one is within that margin. Signs are counted likewise. A percentage is null where the mean size is within the margin. Agreement between methods doesn't show that they're right.", "quantities": [{"quantity": "the reaction's enthalpy at 298 K, in kJ/mol", "methods_and_checks": ["Single points in def2-TZVPD in PySCF, on ωB97X-D3(BJ) structures (or in a few cases ωB97X-V's) that the learned potential OrbMol-v2 proposed, with harmonic thermal terms. Each is one reaction of free molecules in the gas, which was listed by rule, and the pair may react faster in another way. Against measurements on small molecules, ωB97M-V missed three of our five marks. Its reaction enthalpies are off by 7 kJ/mol on average (8%) in 27 cases with no transition metal, which passed, and by 20 (24%) in 14 with one, which missed. Its 16 rates of abstraction are off threefold on average, which passed. Its 12 other rates are off twentyfold, and their changes between like cases by 106%, which missed. The worst are its only two of transition metals: Ti(NMe2)4 with NH3 is ten million times too slow, for no known reason, and Fe(CO)4 with H2, which changes spin, 20,000 times too fast. Its 20 activation energies are off by 7 kJ/mol (42%), which missed. In that order CCSD(T), which lacks that Ti case, is off by 6%, 16%, elevenfold, eightfold and 21%. Four more cases have no calculated rate. Nearly all the rates are of silanes and germanes, and none is of Mo, W, Ru, Rh or Ir, nor of an exchange between centres, a silylation, an addition to an oxo or a transfer of O."], "members": [{"member": "MoHCp(CO)3 + Al(CH3)3 → MoH(CH3)(CO)3 + Al(CH3)2Cp (Cp is cyclopentadienyl, C5H5)", "ωB97M-V": 256.5, "PW6B95-D3(BJ)": 246.4, "PBE0-D3(BJ)": 244.1, "r²SCAN-D4": 236.5}, {"member": "MoHCp(CO)3 + AlCl3 → MoHCl(CO)3 + AlCpCl2 (Cp is cyclopentadienyl, C5H5)", "ωB97M-V": 192.8, "PW6B95-D3(BJ)": 178.2, "PBE0-D3(BJ)": 174.6, "r²SCAN-D4": 171.0}, {"member": "MoHCp(CO)3 + AlH3 → MoH2(CO)3 + AlH2Cp (Cp is cyclopentadienyl, C5H5)", "note": "Its own record has doubts.", "ωB97M-V": 248.2, "PW6B95-D3(BJ)": 233.3, "PBE0-D3(BJ)": 233.9, "r²SCAN-D4": 228.5}, {"member": "MoHCp(CO)3 + CH3OH → MoH(CH3O)(CO)3 + CpH (Cp is cyclopentadienyl, C5H5)", "ωB97M-V": 173.8, "PW6B95-D3(BJ)": 167.6, "PBE0-D3(BJ)": 161.3, "r²SCAN-D4": 142.6}, {"member": "MoHCp(CO)3 + HCOOH → MoH(HCOO)(CO)3 + CpH (Cp is cyclopentadienyl, C5H5)", "ωB97M-V": 129.1, "PW6B95-D3(BJ)": 132.6, "PBE0-D3(BJ)": 130.8, "r²SCAN-D4": 112.7}, {"member": "MoHCp(CO)3 + HCl → MoHCl(CO)3 + CpH (Cp is cyclopentadienyl, C5H5)", "ωB97M-V": 141.7, "PW6B95-D3(BJ)": 137.5, "PBE0-D3(BJ)": 129.8, "r²SCAN-D4": 119.9}, {"member": "MoHCp(CO)3 + HI → MoHI(CO)3 + CpH (Cp is cyclopentadienyl, C5H5)", "ωB97M-V": 134.6, "PW6B95-D3(BJ)": 126.8, "PBE0-D3(BJ)": 118.6, "r²SCAN-D4": 114.1}, {"member": "MoHCp(CO)3 + N2H4 → MoH(NH2NH)(CO)3 + CpH (Cp is cyclopentadienyl, C5H5)", "ωB97M-V": 159.3, "PW6B95-D3(BJ)": 154.8, "PBE0-D3(BJ)": 147.1, "r²SCAN-D4": 132.9}, {"member": "MoHCp(CO)3 + SiH4 → MoH(SiH3)(CO)3 + CpH (Cp is cyclopentadienyl, C5H5)", "note": "Its own record has doubts.", "ωB97M-V": 251.8, "PW6B95-D3(BJ)": 240.6, "PBE0-D3(BJ)": 240.6, "r²SCAN-D4": 247.3}], "agreement": {"margin": 4.0, "all methods": {"on_each_member's_sign": {"agree": 9, "disagree": 0}, "on_each_pair's_order": {"agree": 32, "disagree": 2, "too_close_to_tell": 2}}, "PW6B95-D3(BJ) against ωB97M-V": {"on_each_member's_sign": {"agree": 9, "disagree": 0}, "on_each_pair's_order": {"agree": 34, "disagree": 1, "too_close_to_tell": 1}, "mean_difference": -7.78, "mean_absolute_difference_as_percent_of_the_mean_size": 4.6, "mean_absolute_difference_in_changes_between_members_as_percent_of_their_mean_size": 11.0}, "PBE0-D3(BJ) against ωB97M-V": {"on_each_member's_sign": {"agree": 9, "disagree": 0}, "on_each_pair's_order": {"agree": 32, "disagree": 1, "too_close_to_tell": 3}, "mean_difference": -11.9, "mean_absolute_difference_as_percent_of_the_mean_size": 6.5, "mean_absolute_difference_in_changes_between_members_as_percent_of_their_mean_size": 8.9}, "r²SCAN-D4 against ωB97M-V": {"on_each_member's_sign": {"agree": 9, "disagree": 0}, "on_each_pair's_order": {"agree": 33, "disagree": 1, "too_close_to_tell": 2}, "mean_difference": -20.3, "mean_absolute_difference_as_percent_of_the_mean_size": 10.8, "mean_absolute_difference_in_changes_between_members_as_percent_of_their_mean_size": 12.9}}}, {"quantity": "the enthalpy of the fastest path's highest saddle over the free reactants at 298 K, in kJ/mol", "methods_and_checks": ["Single points in def2-TZVPD in PySCF, on ωB97X-D3(BJ) structures (or in a few cases ωB97X-V's) that the learned potential OrbMol-v2 proposed, with harmonic thermal terms. Each is one reaction of free molecules in the gas, which was listed by rule, and the pair may react faster in another way. Against measurements on small molecules, ωB97M-V missed three of our five marks. Its reaction enthalpies are off by 7 kJ/mol on average (8%) in 27 cases with no transition metal, which passed, and by 20 (24%) in 14 with one, which missed. Its 16 rates of abstraction are off threefold on average, which passed. Its 12 other rates are off twentyfold, and their changes between like cases by 106%, which missed. The worst are its only two of transition metals: Ti(NMe2)4 with NH3 is ten million times too slow, for no known reason, and Fe(CO)4 with H2, which changes spin, 20,000 times too fast. Its 20 activation energies are off by 7 kJ/mol (42%), which missed. In that order CCSD(T), which lacks that Ti case, is off by 6%, 16%, elevenfold, eightfold and 21%. Four more cases have no calculated rate. Nearly all the rates are of silanes and germanes, and none is of Mo, W, Ru, Rh or Ir, nor of an exchange between centres, a silylation, an addition to an oxo or a transfer of O."], "members": [{"member": "MoHCp(CO)3 + AlCl3 → MoHCl(CO)3 + AlCpCl2 (Cp is cyclopentadienyl, C5H5)", "ωB97M-V": 69.8, "PW6B95-D3(BJ)": 62.9, "PBE0-D3(BJ)": 62.3, "r²SCAN-D4": 62.0}, {"member": "MoHCp(CO)3 + AlH3 → MoH2(CO)3 + AlH2Cp (Cp is cyclopentadienyl, C5H5)", "note": "Its own record has doubts.", "ωB97M-V": 79.7, "PW6B95-D3(BJ)": 61.1, "PBE0-D3(BJ)": 60.9, "r²SCAN-D4": 58.6}, {"member": "MoHCp(CO)3 + CH3OH → MoH(CH3O)(CO)3 + CpH (Cp is cyclopentadienyl, C5H5)", "ωB97M-V": 157.6, "PW6B95-D3(BJ)": 152.4, "PBE0-D3(BJ)": 134.8, "r²SCAN-D4": 115.4}, {"member": "MoHCp(CO)3 + HCOOH → MoH(HCOO)(CO)3 + CpH (Cp is cyclopentadienyl, C5H5)", "ωB97M-V": 176.2, "PW6B95-D3(BJ)": 171.7, "PBE0-D3(BJ)": 160.6, "r²SCAN-D4": 136.9}, {"member": "MoHCp(CO)3 + HCl → MoHCl(CO)3 + CpH (Cp is cyclopentadienyl, C5H5)", "ωB97M-V": 152.6, "PW6B95-D3(BJ)": 144.7, "PBE0-D3(BJ)": 133.1, "r²SCAN-D4": 124.0}, {"member": "MoHCp(CO)3 + HI → MoHI(CO)3 + CpH (Cp is cyclopentadienyl, C5H5)", "ωB97M-V": 133.6, "PW6B95-D3(BJ)": 128.9, "PBE0-D3(BJ)": 124.1, "r²SCAN-D4": 123.9}, {"member": "MoHCp(CO)3 + N2H4 → MoH(NH2NH)(CO)3 + CpH (Cp is cyclopentadienyl, C5H5)", "ωB97M-V": 142.1, "PW6B95-D3(BJ)": 134.8, "PBE0-D3(BJ)": 113.4, "r²SCAN-D4": 92.7}, {"member": "MoHCp(CO)3 + SiH4 → MoH(SiH3)(CO)3 + CpH (Cp is cyclopentadienyl, C5H5)", "note": "Its own record has doubts.", "ωB97M-V": 214.9, "PW6B95-D3(BJ)": 204.2, "PBE0-D3(BJ)": 196.3, "r²SCAN-D4": 199.0}], "agreement": {"margin": 4.0, "all methods": {"on_each_member's_sign": {"agree": 8, "disagree": 0}, "on_each_pair's_order": {"agree": 23, "disagree": 3, "too_close_to_tell": 2}}, "PW6B95-D3(BJ) against ωB97M-V": {"on_each_member's_sign": {"agree": 8, "disagree": 0}, "on_each_pair's_order": {"agree": 27, "disagree": 0, "too_close_to_tell": 1}, "mean_difference": -8.22, "mean_absolute_difference_as_percent_of_the_mean_size": 5.8, "mean_absolute_difference_in_changes_between_members_as_percent_of_their_mean_size": 8.7}, "PBE0-D3(BJ) against ωB97M-V": {"on_each_member's_sign": {"agree": 8, "disagree": 0}, "on_each_pair's_order": {"agree": 25, "disagree": 1, "too_close_to_tell": 2}, "mean_difference": -17.6, "mean_absolute_difference_as_percent_of_the_mean_size": 12.5, "mean_absolute_difference_in_changes_between_members_as_percent_of_their_mean_size": 14.3}, "r²SCAN-D4 against ωB97M-V": {"on_each_member's_sign": {"agree": 8, "disagree": 0}, "on_each_pair's_order": {"agree": 23, "disagree": 3, "too_close_to_tell": 2}, "mean_difference": -26.7, "mean_absolute_difference_as_percent_of_the_mean_size": 19.0, "mean_absolute_difference_in_changes_between_members_as_percent_of_their_mean_size": 33.6}}}]}